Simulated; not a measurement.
{"formula": "La3WC3", "space_group": "Cmcm", "property": "Bader charges", "method": {"name": "r²SCAN, with Bader's analysis of the density", "program": "our DFT code", "known_error": "In our tests on over 100 crystals, our DFT code's and VASP's mean charges of an element differed by 0.01 e in the median, and by about 0.3 e at most, in perchlorates, where our DFT code's match a calculation with all the electrons."}, "notes": ["A Bader charge is not an oxidation state: in a salt it's usually smaller, and in an alloy it also counts how the atoms share the space.", "Our own script averages the atoms' charges, and gives any maximum of the density on a bond between two like atoms of a non-metal or metalloid to those atoms.", "Electrons between the atoms, as in an electride, count as an atom's unless the density has a maximum there.", "The values leave out spin–orbit coupling."], "structure": {"cell": {"a": 9.09, "b": 11.055, "c": 5.623}, "sites": [["La", "4c", 0, 0.1132, 0.25], ["La", "8g", 0.2047, 0.3831, 0.25], ["W", "4c", 0, 0.6957, 0.25], ["C", "4c", 0, 0.8749, 0.25], ["C", "8g", 0.1954, 0.6199, 0.25]], "relaxed_in": "r²SCAN", "starting_structure": "a guess, made by putting other elements into a structure that a learned potential had relaxed, and scaling its cell"}, "values": {"mean_charges_e": {"La": 1.55, "W": 0.77, "C": -1.81}, "mean_basin_volumes_Å3": {"La": 22.1, "W": 20.9, "C": 18.0}}, "ground_state": {"method": "r²SCAN", "program": "our DFT code", "energy_above_hull_meV_per_atom": 18, "magnetic_order": "none"}, "run_times": {"this_property": ["Our DFT code, r²SCAN single point with Bader charges (14 atoms, 336 k-points): 13 s on 16 vCPUs (AMD EPYC)."]}}